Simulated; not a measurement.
{"formula": "Cu8Zn2Al", "space_group": "C2/m", "property": "plasma frequency and Fermi velocity", "method": {"name": "r²SCAN", "program": "The DFT code and BoltzTraP2 26.3.1", "known_error": "In our tests on 28 metals, its plasma frequencies missed the measured ones by 13% in the median and were mostly too high, most of all in the magnets Fe and FeSn, at 1.7 and 2.6 times the measured."}, "notes": ["BoltzTraP2 interpolated the bands from 9898 irreducible k-points. The sums over the Fermi surface are at 300 K, without spin–orbit coupling. The plasma frequency is Drude's, unscreened. All electrons are taken to have one mean free path λ, which isn't calculated. Correlations that make electrons heavier are left out."], "values": {"plasma_frequency_eV": 8.15, "rms_fermi_velocity_1e5_m_per_s": 10.8, "resistivity_times_mean_free_path_1e-16_ohm_m2": 8.27, "lowest_plasma_frequency_eV": 7.73, "highest_plasma_frequency_eV": 8.39, "resistivity_times_mean_free_path_along_best_axis_1e-16_ohm_m2": 7.83, "resistivity_times_mean_free_path_along_worst_axis_1e-16_ohm_m2": 9.06}, "structure": {"cell": {"a": 13.051, "b": 3.648, "c": 5.788, "beta": 106.26}, "sites": [["Cu", "4i", 0.0902, 0, 0.4526], ["Cu", "4i", 0.1809, 0, 0.9127], ["Cu", "4i", 0.3633, 0, 0.8171], ["Cu", "4i", 0.4556, 0, 0.2747], ["Zn", "4i", 0.276, 0, 0.3575], ["Al", "2a", 0, 0, 0]], "relaxed_in": "r²SCAN", "starting_structure": "a guess, made by putting other elements into a known structure and scaling its cell"}, "ground_state": {"method": "r²SCAN", "program": "dft", "energy_above_hull_meV_per_atom": 7, "magnetic_order": "none"}, "notes_on_the_results": {"notes": ["The plasma frequency is 8.39 eV along b, 8.32 at 16° from [101] and 7.73 at 26° from c, with a root mean square of 8.15. On their own k-mesh, these sums have 0.26 states per eV and atom at the Fermi level.", "The resistivity times λ is 7.83 × 10⁻¹⁶ Ω m² along b, 8.01 at 14° from [101] and 9.06 at 23° from c, with a harmonic mean of 8.27."]}, "run_times": {"this_property": ["r²SCAN single point with band energies, 25 runs (11 atoms, 405 k-points): from 13 s (bands at 168 k-points) to 41 s (bands at 320 k-points) on 16 vCPUs (AMD EPYC), summing to 9.5 min.", "BoltzTraP2, band interpolation and Boltzmann transport, 3 runs (11 atoms, 6 bands): from 13 s (168 irreducible k-points) to 16 s (1,217 irreducible k-points) on 4 vCPUs (AMD EPYC), summing to 42 s.", "BoltzTraP2, band interpolation and Boltzmann transport, 2 runs (11 atoms, 7 bands): 43 s (3,724 irreducible k-points) and 4.6 min (9,898 irreducible k-points) on 32 vCPUs (Intel Xeon).", "Together these used 5.4 vCPU-hours."]}}